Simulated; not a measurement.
{"formula": "CrCmOS2", "space_group": "C2/m", "property": "orbital make-up of the electronic states", "method": {"name": "r²SCAN, with Löwdin's projections of the states", "program": "our DFT code", "known_error": "In our tests on 61 crystals, our DFT code and VASP agreed within 0.05 eV on a centre and 1 point on a share nine times in ten, but another choice of orbitals often changes a share by 10 to 60% of itself, and typically moves a centre by 0.1 eV, or by 0.3 for an early metal's d and 0.7 for a metal's p."}, "notes": ["Our DFT code projects the states on free atoms' orbitals, made orthogonal by Löwdin's method, and our own script averages over energy, so counts and shares are approximate.", "A shell's centre is the mean energy of the middle 80% of its filled states, over all its element's atoms, and its marks are the means around their 10% and 90% points. Its count includes its share of the bonds, so a formally empty shell has one too.", "What a shell has below the lowest energy that is counted, as in the 2s bands of N, O and F, is left out, so its count can be short.", "Energies are from the valence-band top, and states are counted down to −12 eV. A shell may have gaps between its marks, so its centre is a mean and needn't be a level. Weight in a distant band can pull a mark far out, and the centre too.", "In reality the 5f states of Cm are much changed by spin–orbit coupling and by correlation, which are left out, so their figures are only a rough guide.", "The shares of the highest filled and the lowest empty state are means over any states that are degenerate with them. Those within 0.3 eV can differ, since a flatter band nearby can outweigh that state.", "The rest of the states lies in shells that aren't named, such as most elements' outer s, or in no orbital, as between the atoms. Most metals' empty p shells aren't projected on, so their neighbours' counts and shares take in part of that weight.", "The d shell of Cm is wide enough to take in part of the neighbours' states, so its weight in the filled states can be too high.", "The remaining notes are on the crystal's structure and ground state.", "Nearly all the compounds of Cm from which the hull is built are copies of like elements' compounds, so a missing competing phase is likelier than usual.", "r²SCAN can choose the wrong magnetic order, or give one to a crystal that really has none."], "caution": "The crystal's structure or ground state is in some doubt; see the notes after the results.", "structure": {"cell": {"a": 11.465, "b": 3.662, "c": 7.861, "beta": 90.37}, "sites": [["Cr", "2a", 0, 0, 0], ["Cr", "2d", 0, 0.5, 0.5], ["Cm", "4i", 0.2336, 0, 0.2926], ["O", "4i", 0.334, 0, 0.5604], ["S", "4i", 0.0453, 0, 0.6986], ["S", "4i", 0.3634, 0, 0.9701]], "relaxed_in": "r²SCAN", "starting_structure": "a guess, made by putting other elements into another crystal's structure, with its cell estimated from like compounds, by learned potentials and a fit to DFT's volumes"}, "values": {"filled_shells": {"Cr 3d": {"electrons_per_atom": 4.4, "centre_eV": -2.49, "lower_mark_eV": -4.9, "upper_mark_eV": -1.0}, "Cm 6d": {"electrons_per_atom": 1.3, "centre_eV": -3.9, "lower_mark_eV": -5.7, "upper_mark_eV": -1.6}, "Cm 5f": {"electrons_per_atom": 7.1, "centre_eV": -2.52, "lower_mark_eV": -3.5, "upper_mark_eV": -1.8}, "O 2p": {"electrons_per_atom": 4.8, "centre_eV": -4.22, "lower_mark_eV": -5.7, "upper_mark_eV": -1.8}, "S 3p": {"electrons_per_atom": 4.6, "centre_eV": -3.16, "lower_mark_eV": -5.3, "upper_mark_eV": -1.2}}, "shares_within_0.3_eV_of_the_valence_band_top_percent": {"S 3p": 81, "Cm 5f": 5, "Cr 3d": 5, "Cm 6d": 4, "O 2p": 1, "the rest": 4}, "shares_within_0.3_eV_of_the_conduction_band_bottom_percent": {"Cr 3d": 66, "S 3p": 17, "Cm 6d": 4, "Cm 5f": 2, "O 2p": 1, "the rest": 11}, "shares_of_the_highest_filled_state_percent": {"S 3p": 88, "Cm 5f": 5, "Cm 6d": 3, "O 2p": 1, "Cr 3d": 1, "the rest": 3}, "shares_of_the_lowest_empty_state_percent": {"Cr 3d": 71, "S 3p": 12, "Cm 6d": 3, "Cm 5f": 1, "the rest": 13}}, "ground_state": {"method": "r²SCAN", "program": "our DFT code", "energy_above_hull_meV_per_atom": 0, "magnetic_order": "antiferromagnetic", "kind_of_order_is_decided_in_this_method": false}, "notes_on_the_results": {"notes": ["The remaining notes are on the crystal's structure and ground state.", "The magnetic order is undecided, since the lowest states are too close to rank with confidence.", "The gap depends on the order: in r²SCAN and on the same k-points, another state, with a net moment of 4.0 μB per formula unit, has a gap that is 0.13 eV narrower.", "Without a U, the gap in r²SCAN of a compound with moments on an open d shell can be several times too narrow."]}, "run_times": {"this_property": ["Our DFT code, r²SCAN single point with density of states (20 atoms, 96 k-points, 525-point k-mesh for the density of states, spin-polarised): 2.8 min on 16 vCPUs (Intel Xeon)."]}}